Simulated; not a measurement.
{"series": "Pairs of P on a site of Si with a defect on a site of Si in β-Si3N4, at the charge -2", "what_changes": "the partner", "about": "These values are gathered from the members' own records, and the series may have further members that aren't given here. A pair of members is compared in the methods that have both. The methods disagree on it if two put it in opposite orders, each by more than any stated margin, and it's otherwise too close to tell if one is within that margin. Signs are counted likewise. A percentage is null where the mean size is within the margin. Agreement between methods doesn't show that they're right.", "quantities": [{"quantity": "the relaxation volume with the Fermi level tied to the valence band's edge, in Å³", "methods_and_checks": ["Plane-wave PAW DFT, from supercells' stresses, with each method on its own lattice. Against measurements, and as a share of their mean size, HSE06 missed the volumes of 12 dopants in Si, Ge, GaAs and diamond by 20% on average, the pressure shifts of 16 levels in Si, Ge, GaAs and InP by 19%, and the traceless dipoles of 6 defects in Si and diamond by 26%, with every clear sign right. Most of those levels' shifts are largely the band's own. No other host was checked, and so no oxide or nitride."], "members": [{"member": "B on a site of Si", "note": "In the search this pair lay above its separated parts at every Fermi level, so it isn't bound, and would last only while they can't move.", "HSE06": -4.8, "DD-r²SCAN": -4.6, "r²SCAN": -4.4}, {"member": "P on a site of Si", "HSE06": 3.9, "DD-r²SCAN": 3.8, "r²SCAN": 4.2}, {"member": "Ti on a site of Si", "HSE06": 11.4, "DD-r²SCAN": 11.3, "r²SCAN": 11.5}], "agreement": {"margin": 0.7, "all methods": {"on_each_member's_sign": {"agree": 3, "disagree": 0}, "on_each_pair's_order": {"agree": 3, "disagree": 0}}, "DD-r²SCAN against HSE06": {"on_each_member's_sign": {"agree": 3, "disagree": 0}, "on_each_pair's_order": {"agree": 3, "disagree": 0}, "mean_difference": 0.0, "mean_absolute_difference_as_percent_of_the_mean_size": 2.0, "mean_absolute_difference_in_changes_between_members_as_percent_of_their_mean_size": 1.9}, "r²SCAN against HSE06": {"on_each_member's_sign": {"agree": 3, "disagree": 0}, "on_each_pair's_order": {"agree": 3, "disagree": 0}, "mean_difference": 0.267, "mean_absolute_difference_as_percent_of_the_mean_size": 4.0, "mean_absolute_difference_in_changes_between_members_as_percent_of_their_mean_size": 1.9}}}]}